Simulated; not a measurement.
{"series": "Clusters of 6 Ta atoms", "what_changes": "the substrate", "about": "These values are gathered from the members' own records, and the series may have further members that aren't given here. A pair of members is compared in the methods that have both. The methods disagree on it if two put it in opposite orders, each by more than any stated margin, and it's otherwise too close to tell if one is within that margin. Signs are counted likewise. A percentage is null where the mean size is within the margin. Agreement between methods doesn't show that they're right.", "quantities": [{"quantity": "heaped less flat, for the whole cluster (positive if flat is lower), in eV", "methods_and_checks": ["Slab DFT in our DFT code, on the lowest flat and heaped clusters that a search with learned potentials and DFT found. Each semilocal method relaxed those, and any hybrid's or VASP's values are single points. A positive binding is a gain. One that breaks or much stretches a bond of the slab counts as reacted, and is used only where no other was found, or where most clusters react. A cluster is heaped if an atom sits on top of others, or stands over 1.2 Å above one and clearly further from the slab, so an upright one counts. Any other is called flat, and can be tilted, puckered or even three-dimensional. Either may be a saddle. This method missed our own marks against measurements. In r²SCAN+rVV10, dimers' binding on metals had a median error of 47% (0.09 eV; always guessing the measured median gives 34%), too strong in 6 of 14, with the right sign in 10 of 11 changes over 0.1 eV. Lone atoms' binding, nearly all on metals, had a median error of 26% (0.53 eV; always guessing the measured median gives 15%), too strong in 21 of 26, with the right sign in 48 of 62 changes over 0.1 eV. Whether the flat cluster of six is the lower gave the observed wetting in 50 of 59 pairs, and wrongly said 'wets' in 9 and 'does not wet' in 0, while guessing that metals alone are wetted gets 50. No nitride, silica or passivated face was among these. The search can miss a form's lowest cluster, and the slab, its mesh or a sheet's cell can be too small. A search of twice the effort from another seed, on 25 random pairs whose surface mostly stays intact, ended over 0.1 eV lower for 8 of 129 structures and as much higher for 1 (by at most 1.2 eV, or 11% of that one's binding against free atoms). It found 6 forms that the first hadn't, and missed 3. With a denser mesh (and a metal one layer thicker) or a wider sheet, the binding per atom of 12 clusters of four against free atoms moved by at most 0.09 eV (2%). Heaped less flat moved by at most 0.11 eV (10% of its mean size), but for one case whose new search missed the lowest heap, by 2.0 eV."], "members": [{"member": "Al(111)", "note": "A reacted structure lies 5.9 eV lower in r²SCAN+rVV10. Its own record lists doubts.", "r²SCAN+rVV10": -0.07}, {"member": "Cu(100)", "note": "A reacted structure lies 0.5 eV lower in r²SCAN+rVV10. Its own record lists doubts.", "r²SCAN+rVV10": 0.11, "RPBE": -0.06, "PBEsol": 0.23}, {"member": "Cu(111)", "note": "Its own record lists doubts.", "r²SCAN+rVV10": -0.57, "RPBE": -0.65, "PBEsol": -0.45}, {"member": "Ir(111)", "note": "Its own record lists doubts.", "r²SCAN+rVV10": 0.77, "RPBE": 0.66, "PBEsol": 0.71}, {"member": "Mo(110)", "r²SCAN+rVV10": 1.29, "RPBE": 1.13, "PBEsol": 1.31}, {"member": "Pt(111)", "note": "A reacted structure lies 3.1 eV lower in r²SCAN+rVV10. Its own record lists doubts.", "r²SCAN+rVV10": 0.4, "RPBE": 0.29, "PBEsol": 0.37}, {"member": "Rh(111)", "note": "Its own record lists doubts.", "PBEsol": 0.43, "r²SCAN+rVV10": 0.49, "RPBE": 0.42}, {"member": "Ru(0001)", "note": "Its own record lists doubts.", "r²SCAN+rVV10": 1.57, "RPBE": 1.22, "PBEsol": 1.45}, {"member": "Ti(0001)", "note": "In r²SCAN+rVV10 its lone adatom is another, from a wider search. Its own record lists doubts.", "PBEsol": -0.29, "r²SCAN+rVV10": -0.59, "RPBE": -0.43}, {"member": "TiN(111), with a full layer of O in the places of the next N", "note": "A reacted structure lies 2.5 eV lower in r²SCAN+rVV10. Its own record lists doubts.", "r²SCAN+rVV10": -1.73, "RPBE": -1.96, "PBEsol": -2.61}, {"member": "W(110)", "r²SCAN+rVV10": 1.34, "RPBE": 1.15, "PBEsol": 1.33}, {"member": "a free monolayer of MoS₂, with one top S in 16 missing", "note": "Its flat form's atoms differ in height by 1.9 Å, so that form isn't a level layer. A reacted structure lies 1.6 eV lower in r²SCAN+rVV10. Its own record lists doubts.", "r²SCAN+rVV10": -1.76, "PBEsol": -1.7, "rev-vdW-DF2": -1.87, "HSE06+D3(BJ)": -1.44}, {"member": "bare GaN(10-10)", "note": "Its flat form's atoms differ in height by 1.2 Å, so that form isn't a level layer. A reacted structure lies 1.4 eV lower in r²SCAN+rVV10. Its own record lists doubts.", "r²SCAN+rVV10": 0.7, "PBEsol": 0.54, "rev-vdW-DF2": 0.53, "HSE06+D3(BJ)": 0.8}, {"member": "bare MgO(100)", "note": "Its flat form's atoms differ in height by 1.0 Å, so that form isn't a level layer. Its own record lists doubts.", "r²SCAN+rVV10": -1.91, "PBEsol": -1.95, "rev-vdW-DF2": -1.89, "HSE06+D3(BJ)": -1.63}, {"member": "bare RuAl(110)", "note": "Its own record lists doubts.", "PBEsol": 0.52, "r²SCAN+rVV10": 0.6, "RPBE": 0.27}, {"member": "bare Si(100), with buckled dimers (p(2×2))", "note": "Its flat form's atoms differ in height by 2.0 Å, so that form isn't a level layer. A reacted structure lies 0.4 eV lower in r²SCAN+rVV10. In rev-vdW-DF2 its lone adatom is another, from a wider search. Its own record lists doubts.", "r²SCAN+rVV10": 0.5, "PBEsol": 0.31, "rev-vdW-DF2": 0.39, "HSE06+D3(BJ)": 0.49}, {"member": "bare TaC(100)", "note": "Its own record lists doubts.", "r²SCAN+rVV10": 1.25, "RPBE": 1.13, "PBEsol": 1.38}, {"member": "bare TiC(100)", "note": "Its own record lists doubts.", "r²SCAN+rVV10": 1.0, "RPBE": 0.73, "PBEsol": 0.93}, {"member": "bare TiN(100)", "note": "Its own record lists doubts.", "r²SCAN+rVV10": 1.3, "RPBE": 0.92, "PBEsol": 1.44}, {"member": "bare TiN(111), ending in Ti", "note": "Its own record lists doubts.", "PBEsol": -0.35, "r²SCAN+rVV10": -0.4, "RPBE": -0.42}, {"member": "bare ZrN(100)", "note": "Its own record lists doubts.", "r²SCAN+rVV10": 1.04, "RPBE": 0.43, "PBEsol": 0.96}, {"member": "bare cubic TaN(100), distorted", "note": "A reacted structure lies 0.3 eV lower in PBEsol. Its own record lists doubts.", "PBEsol": 1.34, "r²SCAN+rVV10": 1.39, "RPBE": 0.86}, {"member": "bare monoclinic HfO₂(-111)", "note": "Its flat form's atoms differ in height by 0.9 Å, so that form isn't a level layer. Its own record lists doubts.", "r²SCAN+rVV10": -1.37, "PBEsol": -1.58, "rev-vdW-DF2": -1.22, "HSE06+D3(BJ)": -1.49}, {"member": "bare rutile TiO₂(110)", "note": "A reacted structure lies 0.5 eV lower in r²SCAN+rVV10. Its own record lists doubts.", "r²SCAN+rVV10": -1.98, "HSE06+D3(BJ)": -2.22}, {"member": "bare tetragonal W₂N(001), of the β-Mo₂N type", "note": "A reacted structure lies 2.4 eV lower in PBEsol. Its own record lists doubts.", "PBEsol": 0.6, "r²SCAN+rVV10": 0.69, "RPBE": 0.39}, {"member": "bare α-Al₂O₃(0001)", "note": "Its flat form's atoms differ in height by 1.5 Å, so that form isn't a level layer. Its own record lists doubts.", "r²SCAN+rVV10": 0.28, "PBEsol": 0.01, "rev-vdW-DF2": -0.07, "HSE06+D3(BJ)": 0.55}, {"member": "bare β-Mo₂N(001)", "note": "A reacted structure lies 0.6 eV lower in PBEsol. Its own record lists doubts.", "PBEsol": 0.54, "r²SCAN+rVV10": 0.45, "RPBE": 0.35}, {"member": "bare β-Si₃N₄(0001)", "note": "Its flat form's atoms differ in height by 1.5 Å, so that form isn't a level layer. Its heaped form reaches 1.4 Å deeper than the flat one, into the surface or a hollow of it, and so isn't a mound on top. A reacted structure lies 1.9 eV lower in r²SCAN+rVV10. Its own record lists doubts.", "r²SCAN+rVV10": 0.75, "HSE06+D3(BJ)": 0.44}, {"member": "bare θ-TaN(0001), ending in Ta", "note": "Its own record lists doubts.", "PBEsol": -0.26, "r²SCAN+rVV10": -0.34, "RPBE": -0.39}, {"member": "graphene", "note": "Its own record lists doubts.", "r²SCAN+rVV10": -3.07, "PBEsol": -2.91, "rev-vdW-DF2": -2.87}, {"member": "hydroxylated α-Al₂O₃(0001), with 15.3 bridging OH per nm²", "note": "Its flat form's atoms differ in height by 1.0 Å, so that form isn't a level layer. A reacted structure lies 2.2 eV lower in r²SCAN+rVV10. Its own record lists doubts.", "r²SCAN+rVV10": -3.69, "PBEsol": -3.73, "rev-vdW-DF2": -3.64, "HSE06+D3(BJ)": -3.53}, {"member": "monolayer 1T-HfS₂", "note": "A reacted structure lies 1.8 eV lower in r²SCAN+rVV10. Its own record lists doubts.", "r²SCAN+rVV10": -1.89, "PBEsol": -1.65, "rev-vdW-DF2": -1.89, "HSE06+D3(BJ)": -1.69}, {"member": "monolayer MoSe₂", "note": "Its flat form's atoms differ in height by 1.0 Å, so that form isn't a level layer. A reacted structure lies 1.9 eV lower in r²SCAN+rVV10. Its own record lists doubts.", "r²SCAN+rVV10": -3.88, "PBEsol": -3.97, "rev-vdW-DF2": -3.95}, {"member": "monolayer MoS₂", "note": "A reacted structure lies 2.0 eV lower in r²SCAN+rVV10. Its own record lists doubts.", "r²SCAN+rVV10": -2.63, "PBEsol": -2.41, "rev-vdW-DF2": -2.77, "HSE06+D3(BJ)": -2.17}, {"member": "monolayer MoTe₂", "note": "Its flat form's atoms differ in height by 1.0 Å, so that form isn't a level layer. Its own record lists doubts.", "r²SCAN+rVV10": -3.23, "PBEsol": -3.22, "rev-vdW-DF2": -3.25, "HSE06+D3(BJ)": -2.91}, {"member": "monolayer WSe₂", "note": "Its own record lists doubts.", "r²SCAN+rVV10": -3.93, "PBEsol": -4.14, "rev-vdW-DF2": -3.69, "HSE06+D3(BJ)": -3.82}, {"member": "monolayer WS₂", "note": "Its flat form's atoms differ in height by 0.9 Å, so that form isn't a level layer. A reacted structure lies 1.4 eV lower in r²SCAN+rVV10. Its own record lists doubts.", "r²SCAN+rVV10": -4.04, "PBEsol": -4.09, "rev-vdW-DF2": -3.98}, {"member": "monolayer h-BN", "note": "In PBEsol its lone adatom is another, from a wider search. Its own record lists doubts.", "r²SCAN+rVV10": -2.05, "PBEsol": -1.93, "rev-vdW-DF2": -2.11, "HSE06+D3(BJ)": -1.86}, {"member": "α-cristobalite SiO₂(101) with 4.9 single silanols per nm²", "note": "Its flat form's atoms differ in height by 0.9 Å, so that form isn't a level layer. A reacted structure lies 6.1 eV lower in r²SCAN+rVV10. Its own record lists doubts.", "r²SCAN+rVV10": -3.95, "HSE06+D3(BJ)": -4.03}, {"member": "β-Si₃N₄(10-10) with 4.5 NH₂ and 4.5 NH per nm²", "note": "Its flat form's atoms differ in height by 1.5 Å, so that form isn't a level layer. A reacted structure lies 2.6 eV lower in r²SCAN+rVV10. Its own record lists doubts.", "r²SCAN+rVV10": -4.84, "rev-vdW-DF2": -4.69, "HSE06+D3(BJ)": -4.87}]}, {"quantity": "binding per atom, against lone adatoms, in eV"}, {"quantity": "energy per atom over the bulk metal, in eV"}]}